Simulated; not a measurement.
{"film": "amorphous In–Ga–Zn oxide (In:Ga:Zn = 2:1:1)", "defect": "one added O", "series": "Added O atoms in amorphous In–Ga–Zn oxide (In:Ga:Zn = 2:1:1), from site to site", "method": "Plane-wave PAW DFT in our DFT code, at the one k-point (¼, ¼, ¼) and at the film's own fixed lattice. r²SCAN found the structures, with the middle of a smooth cutoff at 330 eV in the searches and then at 540 eV. HSE06, DD-PBE0 and HISS are single points at those structures, at 510 eV. DD-PBE0 has 1/ε∞ = 0.267 of exact exchange, by the film's calculated ε∞, and HISS is a double range-separated hybrid. An even number of electrons was relaxed without spin, and then tested for a lower magnetic state in r²SCAN, but in the hybrids only at a peroxide's saddles with a narrow gap. \"HSE06, relaxed\" is no single point, but has each structure converged again in HSE06. At each charge DFT relaxed starting structures about the site. Where a first round of those gave a form of the wanted sort, with an even number of electrons, a learned potential proposed more. The lowest form of that sort was taken, which needn't be the lowest in the cell. Where hops were searched, it then settled, step by step, into any lower minimum that it reaches with its charge kept, either over less than 0.2 eV or, if that minimum is no hop away, by a way no higher than its lowest hop. The film wasn't annealed about it. At −2 the added O is an oxide ion like the rest, and is taken to be the one that is left over when all O are matched to the perfect film's sites by the least movement. At 0 two O are bonded, as a peroxide. The first starts lay within about 3.5 Å of the chosen O, and were followed wherever they relaxed to. The charge −1, which has one hole within 4.2 Å of the added O, was searched from their forms. A single hole counts as trapped if two atoms have at least 0.45 of its spin in r²SCAN, by Hirshfeld's moments. r²SCAN tends to spread a hole, and to distort the film too little about it. It may find none where a hybrid would, and the hybrids' single points may bind one too weakly. That, or a missed form, would make the correlation energy U too low. So a hole was also relaxed in HSE06 directly, with the metals pushed back from one O near the defect, and the spin set there. It began from r²SCAN's lowest minimum, or from the form with no hole, and r²SCAN's starts may include its result. In \"HSE06, relaxed\", levels and comparisons between sites take the lower of the two forms, unless that hole went over 4.2 Å away. Where it's over 0.1 eV the lower, those comparisons leave out the other methods' values that involve this charge, as a film's means always do. They leave out those values in every method where HSE06's hole didn't stay at the defect, and r²SCAN's lies over 0.2 eV above one that spread or went elsewhere. A hop moves the defect by over 1.5 Å, or changes which anions are bonded to each other. It keeps its charge all the way, and in r²SCAN has a barrier back of at least 0.15 eV. Ways on which the charge leaves for a band weren't aimed at, and don't count. An oxide ion often moves by pushing on the next, so any O within 3 Å of it may make that move. But where the spare's own place moves no more than 1.5 Å, it's called a rearrangement, and isn't ranked among the ion's hops. A peroxide's paths were searched without spin, so a lower one on which its two holes part would be missed. A hop's barrier is r²SCAN's highest saddle over the start, with no zero-point energy or correction for images. Where it has several, those within 0.1 eV of that one were tested too, and some lower ones, as where its prefactor is large. So was every saddle at which a peroxide's bond is over 1.6 Å long, or shared with a third O, as the hybrids raise those. Its rate adds the waiting time over any of them that lengthens the wait by a quarter or more in some method. An untested one may still be the slowest. A rate is along that one way, and counts no time in any minimum but the start. A hop's end may fall further. A single hop may be undone, so these aren't the activation energies of diffusion. Climbing-image nudged elastic bands (NEBs) ran towards the likeliest neighbouring minima. A saddle was sought at each hump, and any that converged was relaxed down both sides, until saddles, or NEBs with no hump, joined the two ends, or a few rounds had run. The lowest hops found are given, with each sort of end in turn. Rates are from harmonic transition-state theory with quantum modes and no thermal expansion, times Skodje and Truhlar's tunnelling factor for a parabolic barrier. A prefactor is one saddle's rate divided by exp(−barrier/kT), so it includes the zero-point energy, which the barrier leaves out. Every method's rate has r²SCAN's prefactor, in which any other mode within 15 cm⁻¹ of zero counts as 15. The modes are the whole cell's, at the lower cutoff. Structures and charges are r²SCAN's. A way that was still unjoined after a few rounds of NEBs was dropped, unless those put it under every joined hop, in which case more were run. In, Ga and Zn count as bonded to O, F or N within 2.65, 2.35 and 2.5 Å, and to Cl within 0.35 more. Two anions are bonded within 2.1 Å, or 2.3 with Cl. A metal's count of O leaves out an added O₂. Its bond to O is broken or made if it passes that length by 0.15 Å on both sides.", "film's_making": "The film is modelled by 8 cubic, periodic and stoichiometric cells of 171 atoms, with no surface and no hydrogen of their own. A learned potential cooled each from a melt, at 10 K/ps from 1,900 to 700 K, at no pressure. r²SCAN relaxed the cells to zero pressure, though a cube keeps a shear stress of about 1 GPa, and aged them: it put a vacancy (neutral, and +2) or a proton at each O, or a hydride beside each metal atom, relaxed, undid that and relaxed again, and kept any form that was over 0.04 eV lower with no O–O or metal–metal bond. A wider search can still find lower ones. A sputtered or ALD film isn't made so, and its structure may differ.", "known_errors": "At 14 sites of seven such defects in two compositions, r²SCAN's search was repeated with about twice the starts and paths. Two, of F and Cl in an O's place, found lower starts and hadn't ended. Of the others' 14 lowest barriers, eight stayed within 0.05 eV, and six fell, by 3 to 23%, so a lower hop is often missed. Converged again in cells four times as large, in r²SCAN at the lower cutoff, 13 barriers moved by 0.06 eV (root mean square; 4% of their mean), and one of them by about 20%. Another, which moves 26 atoms, didn't converge there. At the same structures, 94 r²SCAN barriers, none of them O₂'s, differed in VASP by 0.05 eV (root mean square; 4% of their mean), and the oxide ion's by 9%. Against the RPA at the same structures, 131 barriers of F, Cl, N₂ and the oxide ion differed by 8% in r²SCAN, 4% in HSE06, 5% in DD-PBE0 and 14% in HISS (root mean squares, over their mean of 1.3 eV). But 31 of a peroxide were on average 5% under the RPA's in r²SCAN, and 28% over it in HSE06, 33% in DD-PBE0 and 55% in HISS. These defects' prefactors weren't tested, and nor was the harmonic approximation.", "lab_check": "We know of no measured barrier or rate that is surely this defect's, so these values are unchecked.", "cell": {"atoms": "In36 Ga18 Zn18 O99", "side_Å": 13.0, "film's_density_g/cm³": 6.1}, "site": "cell 4, site 132, an O that was chosen at random, apart from its cell's others", "charges": [{"charge": "−2", "start": {"it_is": "an oxide ion", "its_anions": [{"atom": "O", "its_metals_(and_how_many_O_each_has)": "Ga at 1.83 Å (4 O), Ga at 2.06 Å (6 O), In at 2.21 Å (6 O)", "Bader_charge_e": -1.32}]}, "other_charges'_lowest_forms,_with_electrons_at_the_conduction_edge": {"0": {"away_Å": 4.3, "over_this_start,_with_that_move_but_no_barrier_eV": {"r²SCAN": 1.69, "HSE06": 1.97, "DD-PBE0": 2.7, "HISS": 2.81, "HSE06, relaxed": 2.06}}, "−1": {"away_Å": 0.0, "over_this_start,_with_that_move_but_no_barrier_eV": {"HSE06, relaxed": 1.58}}}, "search": "22 relaxations at neighbouring places, 21 NEBs and 22 saddles, some of which may be the same", "hops": [{"hop": "the spare oxide ion moves on", "the_spare's_place_moves,_whichever_O_takes_it,_by_Å": 3.78, "saddles_on_the_way": 1, "film's_change": {"furthest_move": "O by 1.69 Å", "move_over_0.5_Å": "8 O, 2 Zn, 2 In and 1 Ga", "bonds_broken": "4 In–O, 1 Ga–O and 3 Zn–O", "bonds_made": "5 In–O, 2 Ga–O and 4 Zn–O"}, "saddle": {"its_unstable_mode_moves_most": "O", "moving_O's_metals": "Ga at 1.85 Å (5 O), Ga at 1.89 Å (5 O)", "atoms_within_3.5_Å_of_the_moving_O_xyz": "O 0.00 0.00 0.00; Ga -1.77 -0.49 0.24; Ga 1.67 -0.87 -0.16; O 0.55 -2.40 -0.84; O 2.49 0.53 0.82; In 1.16 1.71 1.72; O -2.33 0.70 -1.24; O -0.32 2.73 0.44; In 0.33 -0.67 -2.69; O -1.28 -1.69 1.90; O 2.22 -0.37 -1.89; O -2.74 0.66 1.42; In -1.34 2.54 -1.38; Zn -0.19 -3.15 0.76; Ga -1.22 -0.19 3.05; O -0.51 1.55 2.90; O -2.97 -1.69 -0.53", "imaginary_wavenumber_cm⁻¹": 118}, "end": {"it_is": "an oxide ion", "its_anions": [{"atom": "O", "its_metals_(and_how_many_O_each_has)": "Ga at 1.98 Å (5 O), In at 2.10 Å (5 O), In at 2.11 Å (6 O), In at 2.30 Å (6 O)", "Bader_charge_e": -1.28}]}, "end_over_the_start_eV": {"r²SCAN": 0.81, "HSE06": 0.87, "DD-PBE0": 0.88, "HISS": 1.05, "HSE06, relaxed": 0.86}, "barrier_eV": {"r²SCAN": 1.06, "HSE06": 1.18, "DD-PBE0": 1.21, "HISS": 1.46, "HSE06, relaxed": 1.18}, "barrier's_range_across_methods": {"eV": 0.4, "percent_of_their_mean": 33}, "zero-point_change_eV": -0.05, "rates": {"100 °C": {"prefactor_THz": 53.0, "log10_of_the_rate_per_second": {"r²SCAN": -0.6, "HSE06": -2.2, "DD-PBE0": -2.6, "HISS": -6.0, "HSE06, relaxed": -2.2}, "range_in_decades": 5.4}, "250 °C": {"prefactor_THz": 45.0, "log10_of_the_rate_per_second": {"r²SCAN": 3.5, "HSE06": 2.3, "DD-PBE0": 2.0, "HISS": -0.4, "HSE06, relaxed": 2.3}, "range_in_decades": 3.8}, "400 °C": {"prefactor_THz": 42.0, "log10_of_the_rate_per_second": {"r²SCAN": 5.7, "HSE06": 4.8, "DD-PBE0": 4.6, "HISS": 2.7, "HSE06, relaxed": 4.8}, "range_in_decades": 3.0}}, "notes": ["Much of the cell rearranges on the way, so its barrier and prefactor may depend strongly on the cell's size."]}, {"hop": "the spare oxide ion moves on", "the_spare's_place_moves,_whichever_O_takes_it,_by_Å": 5.4, "saddles_on_the_way": 2, "film's_change": {"furthest_move": "O by 2.89 Å", "move_over_0.5_Å": "8 O, 1 Zn, 3 Ga and 1 In", "bonds_broken": "4 In–O, 6 Ga–O and 3 Zn–O", "bonds_made": "5 In–O, 5 Ga–O and 3 Zn–O"}, "saddle": {"its_unstable_mode_moves_most": "O", "moving_O's_metals": "In at 2.09 Å (5 O), In at 2.17 Å (6 O)", "atoms_within_3.5_Å_of_the_moving_O_xyz": "O 0.00 0.00 0.00; In 0.00 1.95 -0.76; In -2.09 -0.50 0.30; Ga -0.58 -0.86 -2.13; O -1.58 0.76 -1.77; O -1.02 -2.02 1.48; In 0.66 -2.70 0.31; O 0.88 -2.07 -1.67; In 0.14 -0.79 2.71; O -1.85 -1.92 -1.28; O 1.19 0.99 2.56; O 0.80 0.22 -2.90; O 1.81 -1.84 1.90; O -2.53 0.98 1.73; Ga 2.32 -0.71 -2.38", "imaginary_wavenumber_cm⁻¹": 67}, "end": {"it_is": "an oxide ion", "its_anions": [{"atom": "O", "its_metals_(and_how_many_O_each_has)": "In at 2.10 Å (6 O), In at 2.16 Å (6 O), In at 2.16 Å (5 O)", "Bader_charge_e": -1.28}]}, "end_over_the_start_eV": {"r²SCAN": 1.14, "HSE06": 1.21, "DD-PBE0": 1.22, "HISS": 1.32}, "barrier_eV": {"r²SCAN": 1.49, "HSE06": 1.65, "DD-PBE0": 1.68, "HISS": 1.94, "HSE06, relaxed": 1.63}, "barrier's_range_across_methods": {"eV": 0.45, "percent_of_their_mean": 27}, "zero-point_change_eV": -0.08, "other_saddles_that_slow_it": [{"over_r²SCAN's_highest_eV": {"r²SCAN": -0.03, "HSE06": -0.21, "DD-PBE0": -0.24, "HISS": -0.39}, "imaginary_wavenumber_cm⁻¹": 120, "zero-point_change_eV": -0.01, "prefactor_THz": {"100 °C": 32.0, "250 °C": 34.0, "400 °C": 35.0}}], "rates": {"100 °C": {"prefactor_THz": 1400.0, "log10_of_the_rate_per_second": {"r²SCAN": -6.2, "HSE06": -7.1, "DD-PBE0": -7.5, "HISS": -11.0, "HSE06, relaxed": -6.9}, "range_in_decades": 4.8}, "250 °C": {"prefactor_THz": 1100.0, "log10_of_the_rate_per_second": {"r²SCAN": -0.5, "HSE06": -0.9, "DD-PBE0": -1.2, "HISS": -3.6, "HSE06, relaxed": -0.8}, "range_in_decades": 3.1}, "400 °C": {"prefactor_THz": 1000.0, "log10_of_the_rate_per_second": {"r²SCAN": 2.6, "HSE06": 2.4, "DD-PBE0": 2.3, "HISS": 0.5, "HSE06, relaxed": 2.6}, "range_in_decades": 2.1}}, "notes": ["At the end, relaxing in HSE06 led to another structure, with a move of 0.6 Å, so that has no value.", "Its prefactor is unusually large, as the modes are much softer at the saddle. The harmonic rate may be too high.", "Its rates count the other saddle given too, while the barrier and the prefactor beside them are those of r²SCAN's highest alone. A height over it is from single points at both saddles, as the search left them, with spin tested only at a narrow gap. Relaxed HSE06 takes HSE06's.", "Much of the cell rearranges on the way, so its barrier and prefactor may depend strongly on the cell's size."]}], "barriers_of_the_other_hops_that_were_found,_in_r²SCAN_at_the_lower_cutoff_eV": [1.6, 1.69, 1.71, 1.91, 1.98], "notes": ["r²SCAN's search also met a minimum 0.20 eV under the start, with the defect 6.0 Å away and 15 of the atoms moved by over 0.5 Å. That may be a gain of the film's own."]}, {"charge": "0", "start": {"it_is": "a peroxide ion", "bonds": ["O–O at 1.503 Å"], "its_anions": [{"atom": "O", "its_metals_(and_how_many_O_each_has)": "In at 2.17 Å (6 O), In at 2.24 Å (6 O), In at 2.37 Å (6 O)", "Bader_charge_e": -0.73}, {"atom": "O", "its_metals_(and_how_many_O_each_has)": "Zn at 2.01 Å (4 O), In at 2.15 Å (6 O), In at 2.30 Å (6 O)", "Bader_charge_e": -0.72}]}, "other_charges'_lowest_forms,_with_electrons_at_the_conduction_edge": {"−1": {"away_Å": 4.3, "over_this_start,_with_that_move_but_no_barrier_eV": {"HSE06, relaxed": -0.48}}, "−2": {"away_Å": 4.3, "over_this_start,_with_that_move_but_no_barrier_eV": {"r²SCAN": -1.69, "HSE06": -1.97, "DD-PBE0": -2.7, "HISS": -2.81, "HSE06, relaxed": -2.06}}}, "search": "36 relaxations at neighbouring places, 13 NEBs and 14 saddles, some of which may be the same", "hops": [{"hop": "the O–O bond passes to another pair of O", "saddles_on_the_way": 1, "film's_change": {"furthest_move": "O by 1.37 Å", "move_over_0.5_Å": "4 O and 1 In", "bonds_broken": "3 In–O", "bonds_made": "1 In–O and 1 Zn–O"}, "saddle": {"its_unstable_mode_moves_most": "O", "bonds": ["O–O at 1.890 Å", "O–O at 1.982 Å"], "its_anions": [{"atom": "O", "its_metals_(and_how_many_O_each_has)": "In at 2.13 Å (6 O), In at 2.15 Å (5 O), In at 2.26 Å (6 O)", "Bader_charge_e": -0.99}, {"atom": "O", "its_metals_(and_how_many_O_each_has)": "In at 2.16 Å (6 O), In at 2.26 Å (5 O), In at 2.50 Å (6 O)", "Bader_charge_e": -0.7}, {"atom": "O", "its_metals_(and_how_many_O_each_has)": "Zn at 1.95 Å (4 O), In at 2.07 Å (6 O), In at 2.10 Å (6 O)", "Bader_charge_e": -1.06}], "moving_O's_metals": "In at 2.16 Å (6 O), In at 2.26 Å (5 O), In at 2.50 Å (6 O)", "atoms_within_3.5_Å_of_the_moving_O_xyz": "O 0.00 0.00 0.00; O 1.87 -0.27 -0.04; O -1.90 0.34 0.45; In 0.37 1.53 -1.48; In 0.97 -1.04 1.75; In -1.88 -1.65 -0.12; O -0.29 -2.57 1.27; O -0.27 0.26 2.86; O -0.65 2.84 0.33; O 1.15 0.07 -2.73; In -1.62 1.73 2.01; Zn -2.85 0.95 -1.14; In 2.40 -1.33 -1.81; O -1.57 1.88 -2.25; In 2.90 1.44 1.00; O 2.06 2.67 -0.42", "imaginary_wavenumber_cm⁻¹": 283}, "end": {"it_is": "a peroxide ion", "bonds": ["O–O at 1.520 Å"], "its_anions": [{"atom": "O", "its_metals_(and_how_many_O_each_has)": "In at 2.17 Å (6 O), In at 2.25 Å (5 O)", "Bader_charge_e": -0.71}, {"atom": "O", "its_metals_(and_how_many_O_each_has)": "In at 2.16 Å (6 O), In at 2.28 Å (6 O), In at 2.30 Å (5 O)", "Bader_charge_e": -0.75}]}, "end_over_the_start_eV": {"r²SCAN": 0.51, "HSE06": 0.56, "DD-PBE0": 0.57, "HISS": 0.62}, "barrier_eV": {"r²SCAN": 0.89, "HSE06": 1.26, "DD-PBE0": 1.31, "HISS": 1.57, "HSE06, relaxed": 1.25}, "barrier's_range_across_methods": {"eV": 0.68, "percent_of_their_mean": 54}, "zero-point_change_eV": -0.03, "rates": {"100 °C": {"prefactor_THz": 8.0, "log10_of_the_rate_per_second": {"r²SCAN": 0.9, "HSE06": -4.1, "DD-PBE0": -4.7, "HISS": -8.3, "HSE06, relaxed": -4.0}, "range_in_decades": 9.2}, "250 °C": {"prefactor_THz": 6.9, "log10_of_the_rate_per_second": {"r²SCAN": 4.3, "HSE06": 0.7, "DD-PBE0": 0.3, "HISS": -2.3, "HSE06, relaxed": 0.8}, "range_in_decades": 6.6}, "400 °C": {"prefactor_THz": 6.5, "log10_of_the_rate_per_second": {"r²SCAN": 6.2, "HSE06": 3.4, "DD-PBE0": 3.0, "HISS": 1.1, "HSE06, relaxed": 3.4}, "range_in_decades": 5.1}}, "notes": ["At the end, relaxing in HSE06 led to another structure, with a move of 0.6 Å, so that has no value."]}], "barriers_of_the_other_hops_that_were_found,_in_r²SCAN_at_the_lower_cutoff_eV": [1.03, 1.58, 1.61, 1.91], "notes": ["In r²SCAN, HSE06, DD-PBE0, HISS and relaxed HSE06, another charge's lowest form lies under the top of every hop that was found, so it may sooner change its charge in a film that has free electrons. Doing so in place may take more."]}], "note_on_the_runs": "A run of rough relaxations has up to four, with the time of all and the steps of the longest.", "run_times": ["rough r²SCAN relaxations of a search, in our DFT code, 15 runs (172 atoms): 434 to 1,423 s each on 4 vCPUs (AMD EPYC, Intel Xeon).", "rough r²SCAN bands, with their saddles and descents, in our DFT code, 34 runs (172 atoms): 196 to 8,115 s each on 4 vCPUs (AMD EPYC, AMD EPYC 9755, Intel Xeon).", "r²SCAN saddle search and single point, in our DFT code, 3 runs (172 atoms): 294 to 758 s each on 8 vCPUs (AMD EPYC, Intel Xeon).", "single points in HSE06, DD-PBE0, HISS, with the search for lower states, in our DFT code, 6 runs (172 atoms): 39 to 70 s each on one H100.", "HSE06 saddle search and single point, in our DFT code, 3 runs (172 atoms): 30 to 49 s each on one H100.", "r²SCAN relaxation and single point, in our DFT code, 3 runs (172 atoms): 232 to 242 s each on 8 vCPUs (AMD EPYC, AMD EPYC 9755).", "HSE06 relaxation and single point, in our DFT code, 3 runs (172 atoms): 23 to 25 s each on one H100.", "the whole cell's rough r²SCAN force constants, by finite differences, in our DFT code, 6 runs (172 atoms): 197 to 226 s each on one H100.", "single points in r²SCAN, HSE06, DD-PBE0, HISS, with the search for lower states, in our DFT code, 2 runs (172 atoms): 41 to 43 s each on one H100."]}